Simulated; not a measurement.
{"series": "Adsorption of aldehydes and ketones on TiN(111), with a full layer of O in the places of the next N", "what_changes": "the groups on the carbonyl", "about": "These values are gathered from the members' own records, and the series may have further members that aren't given here. A pair of members is compared in the methods that have both. The methods disagree on it if two put it in opposite orders, each by more than any stated margin, and it's otherwise too close to tell if one is within that margin. Signs are counted likewise. A percentage is null where the mean size is within the margin. Agreement between methods doesn't show that they're right.", "quantities": [{"quantity": "adsorption energy, in eV", "methods_and_checks": ["Plane-wave PAW DFT, with one adsorbate in a periodic slab's cell. A learned potential proposed the poses, r²SCAN+rVV10 relaxed the best, and the other functionals took its lowest structure, which they relaxed again on metals and left as it was elsewhere, so another form may be lower in them. Each value is for the lowest structure found in which the adsorbate stays whole, counted from the clean slab and the free adsorbate, and is negative for binding. A member that reacted in every start, or in effect in its lowest structure, is missing. Reactions weren't searched for and no barrier was calculated, so a member with no remark on a lower product may be only metastable too. Members can also differ in their cell, as each one's coverage shows, and unlike surfaces in their slab's thickness and in how fully they're ended."], "members": [{"member": "MeCHO", "note": "1.1 per nm²; O bonded to the surface's Ti at 1.95 Å, with 3 Ti–N bonds of the slab opened; its class is unchecked against measurements", "r²SCAN+rVV10": -0.64, "rev-vdW-DF2": -0.56, "vdW-DF2": -1.2}, {"member": "acetone", "note": "1.1 per nm²; O bonded to the surface's Ti at 1.96 Å, with 3 Ti–N bonds of the slab opened; its class is unchecked against measurements", "r²SCAN+rVV10": -0.75, "rev-vdW-DF2": -0.66, "vdW-DF2": -1.27}, {"member": "butanal", "note": "1.1 per nm²; O bonded to the surface's Ti at 1.95 Å, with 3 Ti–N bonds of the slab opened; its class is unchecked against measurements", "r²SCAN+rVV10": -0.8, "rev-vdW-DF2": -0.71, "vdW-DF2": -1.39}, {"member": "benzaldehyde", "note": "1.1 per nm²; O bonded to the surface's Ti at 1.91 Å, with 3 Ti–N bonds of the slab opened; its class is unchecked against measurements", "r²SCAN+rVV10": -1.06, "rev-vdW-DF2": -0.9, "vdW-DF2": -1.54}], "agreement": {"margin": 0.05, "all methods": {"on_each_member's_sign": {"agree": 4, "disagree": 0}, "on_each_pair's_order": {"agree": 5, "disagree": 0, "too_close_to_tell": 1}}, "rev-vdW-DF2 against r²SCAN+rVV10": {"on_each_member's_sign": {"agree": 4, "disagree": 0}, "on_each_pair's_order": {"agree": 5, "disagree": 0, "too_close_to_tell": 1}, "mean_difference": 0.105, "mean_absolute_difference_as_percent_of_the_mean_size": 12.9, "mean_absolute_difference_in_changes_between_members_as_percent_of_their_mean_size": 18.3}, "vdW-DF2 against r²SCAN+rVV10": {"on_each_member's_sign": {"agree": 4, "disagree": 0}, "on_each_pair's_order": {"agree": 5, "disagree": 0, "too_close_to_tell": 1}, "mean_difference": -0.537, "mean_absolute_difference_as_percent_of_the_mean_size": 66.2, "mean_absolute_difference_in_changes_between_members_as_percent_of_their_mean_size": 28.2}}}]}